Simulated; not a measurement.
{"material": "I-42m Ag₂ZnSnS₄(001) on Fm-3m K₂O(111)", "family": "junctions of semiconductors and insulators", "design": {"substrate": "K2O", "film": "Ag2ZnSnS4", "fit": 1}, "method": "One abrupt interface between two stoichiometric slabs in vacuum, at 0 K, with the film strained to the substrate. Indices are on the axes of each space group's standard setting. Each crystal was relaxed beforehand in r²SCAN+rVV10 in VASP. The learned potential PET-MAD ranked its faces and endings, and with D3 chose the arrangement, and but for magnetic metals and some other magnets set the film's thinning and inner displacements and each slab's far face, which DFT holds as they are. r²SCAN+rVV10 in our DFT code (PAW, 480 eV, dipole correction) relaxed up to 6 Å on each side of the interface, and the same atoms of each slab alone, for up to three pairs of endings. The values are those of the pair with the highest work of separation less the cost of its two cuts, which is the potential's less what the bare slabs gain in DFT. Band edges are those of the unstrained bulk crystals in HSE06, plus any spin–orbit shift from r²SCAN in VASP, lined up by the atoms' potentials in each slab's middle, and followed to the interface along any field there.", "check_against_measurements": {"summary": "The valence offsets were compared with published measurements on 103 pairs, whatever face was measured, and the conduction offsets on 40, many of them derived from measured gaps. They were 0.91 and 0.93 eV off (root mean square). Half of the valence offsets were within 0.38 eV, but 19 missed by over 1 eV, and the worst by 3.9 eV. Sorted afterwards, those with a face that is said to be made neutral by a partly filled plane, or with a warning of a field, did no better than predicting no change, and those with a gap of over 6 eV were about 1.2 eV off. The work and the dipole are unchecked. About a fifth of the library was added after this comparison: most of its magnets, ordered alloys and semimetals, every crystal of over 24 atoms, and those with Pr, Nd or a noble gas.", "properties": {"valence offset": {"bar": "missed, with a mean error in a change of 0.92 eV, against a bar of 0.35 and 1.76 for predicting no change", "least_change_taken_as_resolved": "0.95 eV"}, "conduction offset": {"bar": "missed, with a mean error in a change of 0.70 eV, against a bar of 0.35 and 1.42 for predicting no change", "least_change_taken_as_resolved": "0.95 eV"}}}, "warnings": ["Nothing tests how far the two crystals would react in time, or whether this interface could be grown. Other faces, endings or oxygen contents can give very different values."], "caution": "Some of these results are doubtful; see the notes after them.", "substrate": {"formula": "K2O", "space_group": "Fm-3m", "lattice_lengths_A": [6.331, 6.331, 6.331], "face": "(111)", "cells_in_the_ending": 1, "outer_planes_before_relaxing": "K, O at 0.9 Å, K at 1.8 Å", "on_the_relaxed_bare_face": "each element's outermost atom lies at a depth of 0.0 Å for K and 1.0 Å for O", "hse06_gap_eV": 3.22, "r2scan_rvv10_gap_without_spin_orbit_coupling_eV": 2.21, "spin_orbit_coupling_included": false, "bare_ionisation_energy_eV": 2.76, "bare_electron_affinity_eV": -0.46}, "film": {"formula": "Ag2ZnSnS4", "space_group": "I-42m", "lattice_lengths_A": [5.451, 5.451, 12.152], "face": "(001)", "cells_in_the_ending": 1, "outer_planes_before_relaxing": "Ag, S₂ at 1.6 Å (the cut goes through a plane of Ag₂, and leaves it partly filled, with Ag)", "on_the_relaxed_bare_face": "each element's outermost atom lies at a depth of 0.0 Å for Ag, 0.4 Å for S, 1.9 Å for Zn and 1.9 Å for Sn", "note": "The lattice lengths are the unstrained crystal's, and the bare levels the strained film's.", "hse06_gap_eV": 1.32, "r2scan_rvv10_gap_without_spin_orbit_coupling_eV": 0.64, "spin_orbit_coupling_included": true, "bare_ionisation_energy_eV": 5.57, "bare_electron_affinity_eV": 4.24}, "fit": "3 cells of Ag₂ZnSnS₄(001) on 5 of K₂O(111), with [1-10] along [1-21], in 86.8 Å² and 171 atoms; the film is strained by +0.6% and −3.2% in the plane and +1.5% along its normal", "values": {"valence_offset_eV": -0.57, "conduction_offset_eV": -2.46, "work_of_separation_J_per_m2": 0.82, "shortest_distance_across_A": 2.01, "interface_dipole_eV": 2.24, "alignment": "staggered (type II), with the lower conduction edge in Ag₂ZnSnS₄ and the higher valence edge in K₂O"}, "standard_errors": {"valence_offset_eV": 0.2, "conduction_offset_eV": 0.2, "interface_dipole_eV": 0.2}, "definitions": {"valence_offset_eV": "The film's valence edge less the substrate's.", "conduction_offset_eV": "The film's conduction edge less the substrate's.", "work_of_separation_J_per_m2": "The energy to part the interface into two relaxed slabs, with the film still strained.", "shortest_distance_across_A": "The shortest distance between an atom of the substrate and one of the film.", "interface_dipole_eV": "How far joining raises the film's levels against the substrate's, from where a common vacuum level puts them.", "standard_errors": "Rough allowances for tied endings, a field in a slab, charge in r²SCAN's bands or a semimetal's gap on the k-mesh. They aren't statistical, and leave out the method's own error."}, "search": ["the learned potential PET-MAD, with D3's dispersion, relaxed 32 placings, and has a work of separation of 0.95 J/m² for this one", "K₂O ends, before relaxing and in one cell of its face, in K, O at 0.9 Å, K at 1.8 Å", "Ag₂ZnSnS₄ ends, before relaxing and in one cell of its face, in Ag, S₂ at 1.6 Å (the cut goes through a plane of Ag₂, and leaves it partly filled, with Ag)"], "other_endings": [], "bonding": "shortest distance across 2.01 Å (Ag–O, the film's atom first); contacts within 1.17 times their covalent radii and 0.7 Å of both atoms' shortest: Ag–O 2.3 per nm² at 2.01 Å, S–K 10.4 per nm² at 3.10–3.52 Å, Ag–K 1.2 per nm² at 3.11 Å", "structure": {"cell_A": [[0.0, 7.754, 0.0], [-11.193, -3.877, 0.0], [0.0, 0.0, 56.0]], "symbols": "K O K K O K K O K K O K K O K K O K K O K K O K K O K K O K K O K K O K K O K K O K K O K K O K K O K K O K K O K K O K K O K K O K K O K K O K K O K Ag S S Zn Sn S S Ag Ag S S Zn Sn S S Ag Ag S S Zn Sn S S Ag Ag S S Zn Sn S S Ag Ag S S Zn Sn S S Ag Ag S S Zn Sn S S Ag Ag S S Zn Sn S S Ag Ag S S Zn Sn S S Ag Ag S S Zn Sn S S Ag Ag S S Zn Sn S S Ag Ag S S Zn Sn S S Ag Ag S S Zn Sn S S Ag", "substrate_atoms": 75, "positions_from_the_learned_potential_A": [[-6.71, 1.28, 7.3], [-8.95, 2.58, 8.34], [-8.95, -0.0, 9.25], [-8.96, 2.58, 11.08], [-8.95, -0.0, 11.99], [-6.72, 1.29, 12.89], [-8.95, -0.0, 14.71], [-6.72, 1.29, 15.63], [-8.95, 2.58, 16.54], [-6.72, 1.29, 18.37], [-8.92, 2.57, 19.28], [-8.93, 0.02, 20.2], [-8.93, 2.55, 22.14], [-8.86, 0.1, 22.95], [-6.22, 0.49, 24.45], [-2.24, 1.28, 7.3], [-4.48, 2.58, 8.34], [-4.47, -0.0, 9.25], [-4.48, 2.58, 11.08], [-4.47, -0.0, 11.99], [-2.24, 1.29, 12.89], [-4.48, 0.0, 14.71], [-2.24, 1.29, 15.63], [-4.48, 2.58, 16.54], [-2.24, 1.29, 18.37], [-4.52, 2.59, 19.26], [-4.52, 0.01, 20.2], [-4.56, 2.61, 22.11], [-4.38, -0.06, 22.81], [-2.24, 1.37, 23.73], [-4.48, 5.16, 7.3], [-6.72, -1.3, 8.34], [-6.71, 3.87, 9.25], [-6.72, -1.3, 11.08], [-6.71, 3.87, 11.99], [-4.48, 5.17, 12.89], [-6.72, 3.88, 14.71], [-4.48, 5.17, 15.63], [-6.72, -1.29, 16.54], [-4.48, 5.17, 18.37], [-6.76, -1.31, 19.28], [-6.73, 3.89, 20.21], [-6.76, -1.33, 22.12], [-6.75, 3.98, 22.93], [-4.02, 5.35, 24.13], [-8.95, -2.59, 7.3], [-11.19, -1.3, 8.34], [-11.19, 3.87, 9.25], [-0.0, 2.58, 11.08], [-11.19, 3.87, 11.99], [-8.95, -2.58, 12.89], [-0.0, 0.0, 14.71], [-8.95, -2.58, 15.63], [0.0, 2.58, 16.54], [-8.95, -2.58, 18.37], [-11.15, -1.28, 19.26], [-11.15, -3.85, 20.2], [-11.12, -1.24, 22.11], [-0.1, -0.03, 22.82], [-9.49, 4.37, 24.49], [-11.19, 1.28, 7.3], [-2.24, 6.46, 8.34], [-2.24, 3.87, 9.25], [-2.24, 6.46, 11.08], [-2.24, 3.87, 11.99], [-0.0, 5.17, 12.89], [-2.24, 3.88, 14.71], [0.0, 5.17, 15.63], [-2.24, 6.46, 16.54], [0.0, 5.17, 18.37], [-2.24, 6.47, 19.17], [-2.25, 3.82, 20.17], [-2.22, 6.46, 21.82], [-2.25, 3.92, 22.76], [-0.58, 5.43, 24.25], [-6.17, 0.48, 48.7], [-3.94, 0.5, 48.22], [-4.67, 4.35, 48.21], [-4.3, 2.42, 46.85], [-4.3, -1.45, 46.77], [-6.09, 2.4, 45.34], [-2.51, 2.46, 45.34], [-2.42, 0.49, 43.74], [-6.16, 0.49, 43.72], [-4.3, 4.41, 42.01], [-4.29, 0.44, 42.02], [-4.3, -1.45, 40.63], [-4.3, 2.43, 40.62], [-2.38, 2.42, 39.18], [-6.23, 2.43, 39.17], [-6.15, 0.49, 37.57], [-2.43, 0.49, 37.55], [-4.3, 0.54, 35.84], [-4.29, 4.32, 35.85], [-4.3, 2.43, 34.46], [-4.3, -1.45, 34.45], [-6.11, 2.42, 33.01], [-2.5, 2.43, 33.01], [-2.42, 0.49, 31.4], [-6.16, 0.49, 31.38], [-4.32, 4.61, 29.72], [-4.27, 0.59, 29.62], [-4.38, -1.33, 28.23], [-4.34, 2.65, 28.32], [-2.43, 2.86, 26.78], [-6.24, 2.34, 26.89], [-6.48, 3.58, 24.89], [-2.44, 4.36, 48.7], [-0.21, 4.38, 48.22], [-0.94, 0.47, 48.21], [-0.57, 6.3, 46.85], [-0.57, 2.43, 46.77], [-2.36, 6.28, 45.34], [-9.97, 2.46, 45.34], [-9.88, 0.49, 43.74], [-2.43, 4.37, 43.72], [-0.57, 0.54, 42.01], [-0.56, 4.32, 42.02], [-0.57, 2.43, 40.63], [-0.57, 6.31, 40.62], [-9.84, 2.42, 39.18], [-2.5, 6.31, 39.17], [-2.42, 4.36, 37.57], [-9.89, 0.49, 37.55], [-0.57, 4.41, 35.84], [-0.56, 0.44, 35.85], [-0.57, 6.31, 34.46], [-0.57, 2.43, 34.45], [-2.38, 6.3, 33.01], [-9.96, 2.43, 33.01], [-9.88, 0.49, 31.4], [-2.43, 4.37, 31.38], [-0.58, 0.56, 29.61], [-0.55, 4.31, 29.71], [-0.59, 2.51, 28.25], [-0.47, 6.26, 28.3], [-9.85, 2.28, 26.76], [-2.45, 6.02, 26.84], [-2.48, 0.55, 26.72], [-9.9, -3.4, 48.7], [-7.67, 4.38, 48.22], [-8.4, 0.47, 48.21], [-8.03, -1.45, 46.85], [-8.03, 2.43, 46.77], [-9.82, -1.48, 45.34], [-6.24, -1.42, 45.34], [-6.15, 4.36, 43.74], [-9.89, -3.39, 43.72], [-8.03, 0.54, 42.01], [-8.02, 4.32, 42.02], [-8.03, 2.43, 40.63], [-8.04, -1.45, 40.62], [-6.11, -1.46, 39.18], [-9.96, -1.44, 39.17], [-9.88, -3.39, 37.57], [-6.16, 4.37, 37.55], [-8.03, 4.41, 35.84], [-8.02, 0.44, 35.85], [-8.03, -1.45, 34.46], [-8.04, 2.43, 34.45], [-9.84, -1.46, 33.01], [-6.23, -1.44, 33.01], [-6.15, 4.36, 31.4], [-9.89, -3.39, 31.38], [-8.01, 0.48, 29.65], [-8.04, 4.27, 29.65], [-8.1, 2.38, 28.28], [-7.98, -1.5, 28.25], [-6.12, -1.58, 26.74], [-9.95, -1.5, 26.83], [-9.32, -0.29, 24.88]], "relaxed_positions_A": [[-6.71, 1.28, 7.3], [-8.95, 2.58, 8.34], [-8.95, -0.0, 9.25], [-8.96, 2.58, 11.08], [-8.95, -0.0, 11.99], [-6.72, 1.29, 12.89], [-8.95, 0.0, 14.71], [-6.72, 1.29, 15.63], [-8.95, 2.58, 16.54], [-6.72, 1.29, 18.37], [-8.92, 2.57, 19.31], [-8.94, 0.01, 20.19], [-8.93, 2.53, 22.09], [-8.84, 0.1, 22.99], [-6.25, 0.5, 24.41], [-2.24, 1.28, 7.3], [-4.48, 2.58, 8.34], [-4.47, -0.0, 9.25], [-4.48, 2.58, 11.08], [-4.47, -0.0, 11.99], [-2.24, 1.29, 12.89], [-4.48, 0.0, 14.71], [-2.24, 1.29, 15.63], [-4.48, 2.58, 16.54], [-2.24, 1.29, 18.37], [-4.52, 2.59, 19.29], [-4.52, 0.01, 20.17], [-4.56, 2.6, 22.08], [-4.38, -0.07, 22.81], [-2.23, 1.37, 23.69], [-4.48, 5.16, 7.3], [-6.72, -1.3, 8.34], [-6.71, 3.87, 9.25], [-6.72, -1.3, 11.08], [-6.71, 3.87, 11.99], [-4.48, 5.17, 12.89], [-6.72, 3.88, 14.71], [-4.48, 5.17, 15.63], [-6.72, -1.29, 16.54], [-4.48, 5.17, 18.37], [-6.75, -1.31, 19.31], [-6.73, 3.88, 20.19], [-6.75, -1.35, 22.08], [-6.77, 3.97, 22.96], [-4.03, 5.34, 24.11], [-8.95, -2.59, 7.3], [-11.19, -1.3, 8.34], [-11.19, 3.87, 9.25], [-0.0, 2.58, 11.08], [-11.19, 3.87, 11.99], [-8.95, -2.58, 12.89], [0.0, 0.0, 14.71], [-8.95, -2.58, 15.63], [0.0, 2.58, 16.54], [-8.95, -2.58, 18.37], [-11.14, -1.28, 19.29], [-11.15, -3.86, 20.18], [-11.11, -1.24, 22.09], [-0.1, -0.05, 22.81], [-9.47, 4.35, 24.45], [-11.19, 1.28, 7.3], [-2.24, 6.46, 8.34], [-2.24, 3.87, 9.25], [-2.24, 6.46, 11.08], [-2.24, 3.87, 11.99], [0.0, 5.17, 12.89], [-2.24, 3.88, 14.71], [0.0, 5.17, 15.63], [-2.24, 6.46, 16.54], [0.0, 5.17, 18.37], [-2.24, 6.48, 19.18], [-2.24, 3.83, 20.16], [-2.23, 6.46, 21.81], [-2.24, 3.91, 22.77], [-0.57, 5.41, 24.2], [-6.17, 0.51, 48.74], [-3.94, 0.53, 48.25], [-4.67, 4.38, 48.25], [-4.3, 2.46, 46.89], [-4.3, -1.42, 46.81], [-6.09, 2.44, 45.38], [-2.52, 2.49, 45.38], [-2.43, 0.52, 43.77], [-6.17, 0.52, 43.76], [-4.31, 4.45, 42.05], [-4.29, 0.48, 42.05], [-4.31, -1.41, 40.67], [-4.31, 2.46, 40.66], [-2.38, 2.46, 39.21], [-6.24, 2.47, 39.21], [-6.16, 0.52, 37.61], [-2.44, 0.52, 37.59], [-4.31, 0.57, 35.88], [-4.29, 4.36, 35.88], [-4.31, 2.46, 34.5], [-4.31, -1.41, 34.49], [-6.11, 2.46, 33.04], [-2.51, 2.47, 33.04], [-2.43, 0.52, 31.44], [-6.17, 0.52, 31.42], [-4.32, 4.62, 29.76], [-4.28, 0.6, 29.66], [-4.38, -1.31, 28.27], [-4.35, 2.66, 28.36], [-2.44, 2.89, 26.83], [-6.23, 2.34, 26.91], [-6.47, 3.55, 24.9], [-2.44, 4.39, 48.74], [-0.21, 4.41, 48.25], [-0.94, 0.51, 48.25], [-0.57, 6.34, 46.89], [-0.57, 2.46, 46.81], [-2.36, 6.31, 45.38], [-9.98, 2.49, 45.38], [-9.89, 0.52, 43.77], [-2.44, 4.4, 43.76], [-0.58, 0.57, 42.05], [-0.56, 4.36, 42.05], [-0.58, 2.46, 40.67], [-0.58, 6.34, 40.66], [-9.84, 2.46, 39.21], [-2.51, 6.34, 39.21], [-2.43, 4.4, 37.61], [-9.9, 0.52, 37.59], [-0.58, 4.45, 35.88], [-0.56, 0.48, 35.88], [-0.58, 6.34, 34.5], [-0.58, 2.46, 34.49], [-2.38, 6.33, 33.04], [-9.97, 2.47, 33.04], [-9.89, 0.52, 31.44], [-2.44, 4.4, 31.42], [-0.59, 0.58, 29.65], [-0.56, 4.34, 29.76], [-0.58, 2.54, 28.28], [-0.48, 6.29, 28.33], [-9.85, 2.29, 26.81], [-2.46, 6.03, 26.89], [-2.49, 0.57, 26.69], [-9.9, -3.36, 48.74], [-7.67, 4.41, 48.25], [-8.4, 0.51, 48.25], [-8.03, -1.42, 46.89], [-8.04, 2.46, 46.81], [-9.83, -1.44, 45.38], [-6.25, -1.39, 45.38], [-6.16, 4.4, 43.77], [-9.9, -3.35, 43.76], [-8.04, 0.57, 42.05], [-8.02, 4.36, 42.05], [-8.04, 2.46, 40.67], [-8.04, -1.41, 40.66], [-6.11, -1.42, 39.21], [-9.97, -1.41, 39.21], [-9.89, -3.36, 37.61], [-6.17, 4.4, 37.59], [-8.04, 4.45, 35.88], [-8.02, 0.48, 35.88], [-8.04, -1.41, 34.5], [-8.04, 2.46, 34.49], [-9.84, -1.42, 33.04], [-6.24, -1.41, 33.04], [-6.16, 4.4, 31.44], [-9.9, -3.35, 31.42], [-8.02, 0.49, 29.7], [-8.05, 4.28, 29.7], [-8.09, 2.39, 28.3], [-7.99, -1.49, 28.29], [-6.12, -1.55, 26.8], [-9.94, -1.52, 26.87], [-9.31, -0.33, 24.9]], "largest_force_eV_per_A": 0.014}, "notes_on_the_results": {"known_limit": "Our DFT code often warns that a k-mesh, which is shifted off Γ, lacks the crystal's symmetry. For 107 bulk crystals with that warning, the HSE06 gaps were within 0.1 eV of VASP's. Its effect on the slabs is untested. ", "warnings": ["Alone, the slab of K₂O has states deep in its gap, as a face that isn't fully reconstructed does. Its bare levels, the dipole and the work may therefore be far from a real surface's, and so may the line-up where the crystals hardly bond.", "The slab of Ag₂ZnSnS₄ carries a field, by which its levels are put 0.13 eV higher at the interface than in its middle. The values are less sure for that.", "Ag₂ZnSnS₄'s bare levels, and so the dipole, are those of its partly filled plane, and may be far from a real surface's. So may the line-up, where the crystals hardly bond.", "In r²SCAN's narrower gaps the two crystals' bands overlap, so charge that passes between them may make the offsets too small.", "The joined cell has rearranged, moving an atom of Ag in Ag₂ZnSnS₄ by 1.4 Å, and another search could end elsewhere.", "The crystals have begun to react or mix, and the values include that. These atoms have lost at least half of their shortest bonds to their own crystal, and are bonded to the other: 2 Ag of Ag₂ZnSnS₄ (from S to O)."]}, "run_times": ["structure search with the learned potential PET-MAD and D3 (171 atoms): 317 s on 16 vCPUs (Intel Xeon).", "r²SCAN+rVV10 potentials and edges of a bulk crystal in our DFT code, 2 runs (3 to 8 atoms): 5 to 8 s each on 16 vCPUs (AMD EPYC).", "HSE06 band edges of a bulk crystal in our DFT code, 2 runs (3 to 8 atoms): 5 to 12 s each on 16 vCPUs (AMD EPYC).", "r²SCAN+rVV10 relaxation of a slab in our DFT code, 3 runs (75 to 171 atoms): 43 to 693 s each on 16 vCPUs (AMD EPYC).", "r²SCAN+rVV10 single point of a slab in our DFT code, 3 runs (75 to 171 atoms): 33 to 500 s each on 16 vCPUs (AMD EPYC)."]}